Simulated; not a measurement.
{"series": "Local modes of H_i–H_i in polar orthorhombic HfO₂, by charge", "what_changes": "the charge", "about": "These values are gathered from the members' own records, and the series may have further members that aren't given here. A pair of members is compared in the methods that have both. The methods disagree on it if two put it in opposite orders, each by more than any stated margin, and it's otherwise too close to tell if one is within that margin. Signs are counted likewise. A percentage is null where the mean size is within the margin. Agreement between methods doesn't show that they're right.", "quantities": [{"quantity": "the harmonic wavenumber of the highest local vibrational mode of the defect's light atoms and their neighbours, in cm⁻¹", "methods_and_checks": ["Plane-wave PAW DFT in VASP, by finite displacements, in cells of 64 to 224 sites. Each method relaxes the defect itself, on one fixed lattice. A mode counts as local only outside the host's phonon bands, so a defect with none may still vibrate faster than one whose mode lies in a gap between them. Another method's value is for the mode that is highest in r²SCAN, though it may not be that method's own highest. It's r²SCAN's value times their ratio, which may be from a smaller cell or fewer k-points. A small v is a vacancy. For modes of H, r²SCAN passed a check against 43 measured lines, mostly stretches, in Si, Ge, III–V and II–VI compounds and oxides. Taking the anharmonic fundamental where one is given, it was 3.3% off on average and 12% at worst, and its changes between defects in one host were 15% off, with the right sign in all 61 that were over 3%. Ten of those stretches have only a harmonic value, which was 5% too high on average. With the same anharmonic shifts, HSE06 was about 4% off (mostly too high), PBEsol 6% (mostly too low) and RPBE 3%."], "members": [{"member": "-2", "note": "In r²SCAN it lies 116% above the host's phonon bands. The light atom with the largest share is H (95%), which is nearest to Hf at 1.90 Å and O at 2.08 Å.", "r²SCAN": 1702.0, "HSE06": 1691.0, "PBEsol": 1657.0, "RPBE": 1689.0}, {"member": "0", "note": "In r²SCAN it lies 434% above the host's phonon bands. The light atom with the largest share is H (52%), which is nearest to H at 0.74 Å and Hf at 2.05 Å.", "r²SCAN": 4200.0, "HSE06": 4261.0, "PBEsol": 3896.0, "RPBE": 4132.0}], "agreement": {"margin": 10.0, "all methods": {"on_each_member's_sign": {"agree": 2, "disagree": 0}, "on_each_pair's_order": {"agree": 1, "disagree": 0}}, "HSE06 against r²SCAN": {"on_each_member's_sign": {"agree": 2, "disagree": 0}, "on_each_pair's_order": {"agree": 1, "disagree": 0}, "mean_difference": 25.0, "mean_absolute_difference_as_percent_of_the_mean_size": 1.2, "mean_absolute_difference_in_changes_between_members_as_percent_of_their_mean_size": 2.9}, "PBEsol against r²SCAN": {"on_each_member's_sign": {"agree": 2, "disagree": 0}, "on_each_pair's_order": {"agree": 1, "disagree": 0}, "mean_difference": -174.0, "mean_absolute_difference_as_percent_of_the_mean_size": 5.9, "mean_absolute_difference_in_changes_between_members_as_percent_of_their_mean_size": 10.4}, "RPBE against r²SCAN": {"on_each_member's_sign": {"agree": 2, "disagree": 0}, "on_each_pair's_order": {"agree": 1, "disagree": 0}, "mean_difference": -40.5, "mean_absolute_difference_as_percent_of_the_mean_size": 1.4, "mean_absolute_difference_in_changes_between_members_as_percent_of_their_mean_size": 2.2}}}]}